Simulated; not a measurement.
{"formula": "FrCuF3", "space_group": "P4/mbm", "property": "band gap", "method": {"name": "HSE06, without phonons or spin–orbit coupling, but for the values that name the coupling", "program": "dft", "known_error": "In our tests on 44 magnetic insulators of 3d metals, HSE06 missed the measured gap, mostly an edge of absorption, by 0.7 eV on average, and was usually too wide."}, "notes": ["Whether the gap is direct is judged in the zone of the magnetic cell, which is twice as large as the crystal's primitive cell and folds its bands.", "Excitations within a partly filled d shell can absorb light far below this gap.", "That is with the moments along c, and is only an estimate, since a magnet's band edges may be other states in the two methods.", "The remaining notes are on the crystal's structure and ground state.", "Nearly all the compounds of Fr from which the hull is built are copies of like elements' compounds, so a missing competing phase is likelier than usual.", "r²SCAN can choose the wrong magnetic order, or give one to a crystal that really has none."], "values": {"band_gap_eV": 4.94, "gap_type": "direct", "least_direct_gap_eV": 4.94, "band_gap_with_spin_orbit_eV": 4.93, "sizes_of_the_largest_moments_within_atomic_spheres_μB": {"Cu": 0.79}}, "structure": {"cell": {"a": 6.66, "c": 3.947}, "sites": [["Fr", "2a", 0, 0, 0], ["Cu", "2c", 0, 0.5, 0.5], ["F", "2d", 0, 0.5, 0], ["F", "4h", 0.1956, 0.6956, 0.5]], "relaxed_in": "r²SCAN", "starting_structure": "a guess, made by putting other elements into another crystal's structure, with its cell estimated from like compounds, by learned potentials and a fit to DFT's volumes"}, "ground_state": {"method": "r²SCAN", "program": "dft", "energy_above_hull_meV_per_atom": 10, "band_gap_eV": 2.03, "band_gap_with_spin_orbit_eV": 2.01, "magnetic_order": "antiferromagnetic"}, "notes_on_the_results": {"notes": ["The gap with spin–orbit coupling is HSE06's, less the 0.01 eV that the coupling takes from the gap in r²SCAN on this structure."]}, "run_times": {"this_property": ["HSE06 single point with band energies (20 atoms, 3×3×3 k-mesh, bands at 2 k-points, spin-polarised): 34 s on 32 vCPUs (Intel Xeon)."]}}